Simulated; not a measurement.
{"formula": "TiNbSb", "space_group": "I4/mmm", "property": "Bader charges", "method": {"name": "r²SCAN, with Bader's analysis of the density", "program": "our DFT code", "known_error": "In our tests on over 100 crystals, our DFT code's and VASP's mean charges of an element differed by 0.01 e in the median, and by about 0.3 e at most, in perchlorates, where our DFT code's match a calculation with all the electrons."}, "notes": ["A Bader charge is not an oxidation state: in a salt it's usually smaller, and in an alloy it also counts how the atoms share the space.", "Our own script averages the atoms' charges, and gives any maximum of the density on a bond between two like atoms of a non-metal or metalloid to those atoms.", "Electrons between the atoms, as in an electride, count as an atom's unless the density has a maximum there.", "The values leave out spin–orbit coupling."], "caution": "The crystal's structure or ground state is in some doubt; see the notes after the results.", "structure": {"cell": {"a": 4.049, "c": 14.375}, "sites": [["Ti", "4e", 0, 0, 0.1579], ["Nb", "4c", 0, 0.5, 0], ["Sb", "4e", 0, 0, 0.3528]], "relaxed_in": "r²SCAN", "starting_structure": "a guess, made by putting other elements into a known structure and scaling its cell"}, "values": {"mean_charges_e": {"Ti": 1.14, "Nb": 0.3, "Sb": -1.44}, "mean_basin_volumes_Å3": {"Ti": 12.5, "Nb": 17.3, "Sb": 29.1}}, "ground_state": {"method": "r²SCAN", "program": "our DFT code", "energy_above_hull_meV_per_atom": 15, "magnetic_order": "antiferromagnetic"}, "notes_on_the_results": {"notes": ["The remaining notes are on the crystal's structure and ground state.", "Only some starts reach its moments, and DFT often gives such a metal moments that the real one lacks, so this one's may not be real."]}, "run_times": {"this_property": ["Our DFT code, r²SCAN single point with Bader charges (12 atoms, 400 k-points, spin-polarised): 52 s on 16 vCPUs (AMD EPYC)."]}}